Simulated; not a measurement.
{"series": "Reactions of Ru(acac)3 in the gas: exchange at Ru–acac", "what_changes": "the other molecule", "about": "These values are gathered from the members' own records, and the series may have further members that aren't given here. A pair of members is compared in the methods that have both. The methods disagree on it if two put it in opposite orders, each by more than any stated margin, and it's otherwise too close to tell if one is within that margin. Signs are counted likewise. A percentage is null where the mean size is within the margin. Agreement between methods doesn't show that they're right.", "quantities": [{"quantity": "the reaction's enthalpy at 298 K, in kJ/mol", "methods_and_checks": ["Single points in def2-TZVPD in PySCF, on ωB97X-D3(BJ) structures (or in a few cases ωB97X-V's) that the learned potential OrbMol-v2 proposed, with harmonic thermal terms. Each is one reaction of free molecules in the gas, which was listed by rule, and the pair may react faster in another way. Against measurements on small molecules, ωB97M-V missed three of our five marks. Its reaction enthalpies are off by 7 kJ/mol on average (8%) in 27 cases with no transition metal, which passed, and by 20 (24%) in 14 with one, which missed. Its 16 rates of abstraction are off threefold on average, which passed. Its 12 other rates are off twentyfold, and their changes between like cases by 106%, which missed. The worst are its only two of transition metals: Ti(NMe2)4 with NH3 is ten million times too slow, for no known reason, and Fe(CO)4 with H2, which changes spin, 20,000 times too fast. Its 20 activation energies are off by 7 kJ/mol (42%), which missed. In that order CCSD(T), which lacks that Ti case, is off by 6%, 16%, elevenfold, eightfold and 21%. Four more cases have no calculated rate. Nearly all the rates are of silanes and germanes, and none is of Mo, W, Ru, Rh or Ir, nor of an exchange between centres, a silylation, an addition to an oxo or a transfer of O."], "members": [{"member": "Ru(acac)3 + AlH3 → RuH(acac)2 + AlH2(acac) (acac is acetylacetonate, C5H7O2)", "note": "Its own record has doubts.", "ωB97M-V": -151.9, "PW6B95-D3(BJ)": -165.3, "PBE0-D3(BJ)": -165.5, "r²SCAN-D4": -151.4}, {"member": "Ru(acac)3 + BH3 → RuH(acac)2 + BH2OC(CH3)(CHC(CH3)(O)) (acac is acetylacetonate, C5H7O2)", "note": "Its own record has doubts.", "ωB97M-V": -70.4, "PW6B95-D3(BJ)": -87.0, "PBE0-D3(BJ)": -90.8, "r²SCAN-D4": -66.7}, {"member": "Ru(acac)3 + CH3OH → Ru(CH3O)(acac)2 + Hacac (acac is acetylacetonate, C5H7O2)", "ωB97M-V": 125.7, "PW6B95-D3(BJ)": 115.1, "PBE0-D3(BJ)": 111.7, "r²SCAN-D4": 121.6}, {"member": "Ru(acac)3 + HCl → Ru(acac)2Cl + Hacac (acac is acetylacetonate, C5H7O2)", "ωB97M-V": 82.4, "PW6B95-D3(BJ)": 69.0, "PBE0-D3(BJ)": 65.8, "r²SCAN-D4": 87.5}, {"member": "Ru(acac)3 + HI → Ru(acac)2I + Hacac (acac is acetylacetonate, C5H7O2)", "ωB97M-V": 47.7, "PW6B95-D3(BJ)": 29.4, "PBE0-D3(BJ)": 25.7, "r²SCAN-D4": 52.7}, {"member": "Ru(acac)3 + SiH4 → Ru(SiH3)(acac)2 + Hacac (acac is acetylacetonate, C5H7O2)", "note": "Its own record has doubts.", "ωB97M-V": 53.2, "PW6B95-D3(BJ)": 36.3, "PBE0-D3(BJ)": 25.6, "r²SCAN-D4": 51.6}], "agreement": {"margin": 4.0, "all methods": {"on_each_member's_sign": {"agree": 6, "disagree": 0}, "on_each_pair's_order": {"agree": 14, "disagree": 0, "too_close_to_tell": 1}}, "PW6B95-D3(BJ) against ωB97M-V": {"on_each_member's_sign": {"agree": 6, "disagree": 0}, "on_each_pair's_order": {"agree": 15, "disagree": 0}, "mean_difference": -14.9, "mean_absolute_difference_as_percent_of_the_mean_size": 16.8, "mean_absolute_difference_in_changes_between_members_as_percent_of_their_mean_size": 2.8}, "PBE0-D3(BJ) against ωB97M-V": {"on_each_member's_sign": {"agree": 6, "disagree": 0}, "on_each_pair's_order": {"agree": 14, "disagree": 0, "too_close_to_tell": 1}, "mean_difference": -19.0, "mean_absolute_difference_as_percent_of_the_mean_size": 21.5, "mean_absolute_difference_in_changes_between_members_as_percent_of_their_mean_size": 5.3}, "r²SCAN-D4 against ωB97M-V": {"on_each_member's_sign": {"agree": 6, "disagree": 0}, "on_each_pair's_order": {"agree": 14, "disagree": 0, "too_close_to_tell": 1}, "mean_difference": 1.43, "mean_absolute_difference_as_percent_of_the_mean_size": 3.8, "mean_absolute_difference_in_changes_between_members_as_percent_of_their_mean_size": 3.7}}}, {"quantity": "the enthalpy of the fastest path's highest saddle over the free reactants at 298 K, in kJ/mol", "methods_and_checks": ["Single points in def2-TZVPD in PySCF, on ωB97X-D3(BJ) structures (or in a few cases ωB97X-V's) that the learned potential OrbMol-v2 proposed, with harmonic thermal terms. Each is one reaction of free molecules in the gas, which was listed by rule, and the pair may react faster in another way. Against measurements on small molecules, ωB97M-V missed three of our five marks. Its reaction enthalpies are off by 7 kJ/mol on average (8%) in 27 cases with no transition metal, which passed, and by 20 (24%) in 14 with one, which missed. Its 16 rates of abstraction are off threefold on average, which passed. Its 12 other rates are off twentyfold, and their changes between like cases by 106%, which missed. The worst are its only two of transition metals: Ti(NMe2)4 with NH3 is ten million times too slow, for no known reason, and Fe(CO)4 with H2, which changes spin, 20,000 times too fast. Its 20 activation energies are off by 7 kJ/mol (42%), which missed. In that order CCSD(T), which lacks that Ti case, is off by 6%, 16%, elevenfold, eightfold and 21%. Four more cases have no calculated rate. Nearly all the rates are of silanes and germanes, and none is of Mo, W, Ru, Rh or Ir, nor of an exchange between centres, a silylation, an addition to an oxo or a transfer of O."], "members": [{"member": "Ru(acac)3 + BH3 → RuH(acac)2 + BH2OC(CH3)(CHC(CH3)(O)) (acac is acetylacetonate, C5H7O2)", "note": "Its own record has doubts.", "ωB97M-V": -19.3, "PW6B95-D3(BJ)": -29.2, "PBE0-D3(BJ)": -27.0, "r²SCAN-D4": -26.4}, {"member": "Ru(acac)3 + HCl → Ru(acac)2Cl + Hacac (acac is acetylacetonate, C5H7O2)", "ωB97M-V": 73.3, "PW6B95-D3(BJ)": 74.0, "PBE0-D3(BJ)": 74.2, "r²SCAN-D4": 68.5}, {"member": "Ru(acac)3 + HI → Ru(acac)2I + Hacac (acac is acetylacetonate, C5H7O2)", "ωB97M-V": 56.0, "PW6B95-D3(BJ)": 52.3, "PBE0-D3(BJ)": 52.6, "r²SCAN-D4": 54.2}, {"member": "Ru(acac)3 + SiH4 → Ru(SiH3)(acac)2 + Hacac (acac is acetylacetonate, C5H7O2)", "note": "Its own record has doubts.", "ωB97M-V": 122.9, "PW6B95-D3(BJ)": 117.4, "PBE0-D3(BJ)": 99.3, "r²SCAN-D4": 97.9}], "agreement": {"margin": 4.0, "all methods": {"on_each_member's_sign": {"agree": 4, "disagree": 0}, "on_each_pair's_order": {"agree": 6, "disagree": 0}}, "PW6B95-D3(BJ) against ωB97M-V": {"on_each_member's_sign": {"agree": 4, "disagree": 0}, "on_each_pair's_order": {"agree": 6, "disagree": 0}, "mean_difference": -4.6, "mean_absolute_difference_as_percent_of_the_mean_size": 7.3, "mean_absolute_difference_in_changes_between_members_as_percent_of_their_mean_size": 7.6}, "PBE0-D3(BJ) against ωB97M-V": {"on_each_member's_sign": {"agree": 4, "disagree": 0}, "on_each_pair's_order": {"agree": 6, "disagree": 0}, "mean_difference": -8.45, "mean_absolute_difference_as_percent_of_the_mean_size": 13.1, "mean_absolute_difference_in_changes_between_members_as_percent_of_their_mean_size": 17.5}, "r²SCAN-D4 against ωB97M-V": {"on_each_member's_sign": {"agree": 4, "disagree": 0}, "on_each_pair's_order": {"agree": 6, "disagree": 0}, "mean_difference": -9.67, "mean_absolute_difference_as_percent_of_the_mean_size": 14.3, "mean_absolute_difference_in_changes_between_members_as_percent_of_their_mean_size": 16.2}}}]}